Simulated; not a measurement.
{"series": "The head-to-tail 90° wall on (011), a twin that exchanges b and c, by the operation (a,c,b), moving so that each oxygen stays within its own tetrahedron of cations, in Hf₀.₅Zr₀.₅O₂ (ordered, in planes that alternate along a), on its own relaxed lattice, with a defect at (0.25, 0.75, 0.75) of the non-polar parent's cell, in a supercell of 264 sites", "what_changes": "the defect", "about": "These values are gathered from the members' own records, and the series may have further members that aren't given here. A pair of members is compared in the methods that have both. The methods disagree on it if two put it in opposite orders, each by more than any stated margin, and it's otherwise too close to tell if one is within that margin. Signs are counted likewise. A percentage is null where the mean size is within the margin. Agreement between methods doesn't show that they're right.", "quantities": [{"quantity": "the defect's binding energy to the wall, in eV", "methods_and_checks": ["Plane-wave PAW DFT at 0 K in the DFT code. The structures are r²SCAN+rVV10's, and the other methods are single points on those, scaled to their own lattices. No measured binding energy was found. In cells of 1.5 to 2.25 times the area, those of 54 cases in wurtzites changed on average by 7% of their mean size (one more took another form), three in PbTiO₃ by 27% and nine in HfO₂ by 23%."], "members": [{"member": "N in place of O, with a charge of −1", "note": "The potential steps by 0.17 V at the wall, and the periodic cell distorts that, which can move this charged defect's energies by about 0.08 eV. At 1 of its places the flat wall was no minimum, and all or part of it moved with no barrier.", "r²SCAN+rVV10": 0.111, "r²SCAN": 0.103, "PBEsol": 0.114, "LDA": 0.128, "HSE06": 0.13}, {"member": "a proton bound to O, with a charge of +1", "note": "The potential steps by 0.17 V at the wall, and the periodic cell distorts that, which can move this charged defect's energies by about 0.08 eV. At 2 of its places the flat wall was no minimum, and all or part of it moved with no barrier. At its lowest place the wall is partway through a step. Holding it there costs more for a larger area, so the binding depends on the defects' spacing.", "r²SCAN+rVV10": 0.259, "r²SCAN": 0.241, "PBEsol": 0.278, "LDA": 0.312, "HSE06": 0.243}, {"member": "a vacancy of O, neutral", "note": "At 2 of its places the flat wall was no minimum, and all or part of it moved with no barrier.", "r²SCAN+rVV10": 0.257, "r²SCAN": 0.249, "PBEsol": 0.251, "LDA": 0.256, "HSE06": 0.251}], "agreement": {"margin": 0.02, "all methods": {"on_each_member's_sign": {"agree": 3, "disagree": 0}, "on_each_pair's_order": {"agree": 2, "disagree": 0, "too_close_to_tell": 1}}, "r²SCAN against r²SCAN+rVV10": {"on_each_member's_sign": {"agree": 3, "disagree": 0}, "on_each_pair's_order": {"agree": 2, "disagree": 0, "too_close_to_tell": 1}, "mean_difference": -0.0113, "mean_absolute_difference_as_percent_of_the_mean_size": 5.4, "mean_absolute_difference_in_changes_between_members_as_percent_of_their_mean_size": 6.8}, "PBEsol against r²SCAN+rVV10": {"on_each_member's_sign": {"agree": 3, "disagree": 0}, "on_each_pair's_order": {"agree": 2, "disagree": 0, "too_close_to_tell": 1}, "mean_difference": 0.00533, "mean_absolute_difference_as_percent_of_the_mean_size": 4.5, "mean_absolute_difference_in_changes_between_members_as_percent_of_their_mean_size": 16.9}, "LDA against r²SCAN+rVV10": {"on_each_member's_sign": {"agree": 3, "disagree": 0}, "on_each_pair's_order": {"agree": 2, "disagree": 0, "too_close_to_tell": 1}, "mean_difference": 0.023, "mean_absolute_difference_as_percent_of_the_mean_size": 11.3, "mean_absolute_difference_in_changes_between_members_as_percent_of_their_mean_size": 36.5}, "HSE06 against r²SCAN+rVV10": {"on_each_member's_sign": {"agree": 3, "disagree": 0}, "on_each_pair's_order": {"agree": 2, "disagree": 0, "too_close_to_tell": 1}, "mean_difference": -0.001, "mean_absolute_difference_as_percent_of_the_mean_size": 6.5, "mean_absolute_difference_in_changes_between_members_as_percent_of_their_mean_size": 23.6}}}, {"quantity": "the highest climb to pass the defect, in the harder direction, less the clean wall's barrier, in eV", "methods_and_checks": ["Plane-wave PAW DFT at 0 K in the DFT code. The structures are r²SCAN+rVV10's, and the other methods are single points on those, scaled to their own lattices. These barriers are for a periodic cell, and none has been checked against a measurement. In AlN eight defects' effects on one changed by 100% of their mean size, on average, in a cell of twice the area."], "members": [{"member": "N in place of O, with a charge of −1", "note": "The potential steps by 0.17 V at the wall, and the periodic cell distorts that, which can move this charged defect's energies by about 0.08 eV. At 1 of its places the flat wall was no minimum, and all or part of it moved with no barrier. Switching carries the defect along, and a wall that leaves it behind wasn't calculated.", "r²SCAN+rVV10": 0.143, "r²SCAN": 0.132, "PBEsol": 0.144, "LDA": 0.154, "HSE06": 0.16}, {"member": "a proton bound to O, with a charge of +1", "note": "The potential steps by 0.17 V at the wall, and the periodic cell distorts that, which can move this charged defect's energies by about 0.08 eV. At 2 of its places the flat wall was no minimum, and all or part of it moved with no barrier. At its lowest place the wall is partway through a step. Holding it there costs more for a larger area, so the binding depends on the defects' spacing. Switching carries the defect along, and a wall that leaves it behind wasn't calculated.", "r²SCAN+rVV10": 0.585, "r²SCAN": 0.567, "PBEsol": 0.54, "LDA": 0.553, "HSE06": 0.56}, {"member": "a vacancy of O, neutral", "note": "At 2 of its places the flat wall was no minimum, and all or part of it moved with no barrier. Switching carries the defect along, and a wall that leaves it behind wasn't calculated.", "r²SCAN+rVV10": 0.257, "r²SCAN": 0.25, "PBEsol": 0.252, "LDA": 0.259, "HSE06": 0.253}], "agreement": {"margin": 0.02, "all methods": {"on_each_member's_sign": {"agree": 3, "disagree": 0}, "on_each_pair's_order": {"agree": 3, "disagree": 0}}, "r²SCAN against r²SCAN+rVV10": {"on_each_member's_sign": {"agree": 3, "disagree": 0}, "on_each_pair's_order": {"agree": 3, "disagree": 0}, "mean_difference": -0.012, "mean_absolute_difference_as_percent_of_the_mean_size": 3.7, "mean_absolute_difference_in_changes_between_members_as_percent_of_their_mean_size": 2.5}, "PBEsol against r²SCAN+rVV10": {"on_each_member's_sign": {"agree": 3, "disagree": 0}, "on_each_pair's_order": {"agree": 3, "disagree": 0}, "mean_difference": -0.0163, "mean_absolute_difference_as_percent_of_the_mean_size": 5.2, "mean_absolute_difference_in_changes_between_members_as_percent_of_their_mean_size": 10.4}, "LDA against r²SCAN+rVV10": {"on_each_member's_sign": {"agree": 3, "disagree": 0}, "on_each_pair's_order": {"agree": 3, "disagree": 0}, "mean_difference": -0.00633, "mean_absolute_difference_as_percent_of_the_mean_size": 4.6, "mean_absolute_difference_in_changes_between_members_as_percent_of_their_mean_size": 9.7}, "HSE06 against r²SCAN+rVV10": {"on_each_member's_sign": {"agree": 3, "disagree": 0}, "on_each_pair's_order": {"agree": 3, "disagree": 0}, "mean_difference": -0.004, "mean_absolute_difference_as_percent_of_the_mean_size": 4.7, "mean_absolute_difference_in_changes_between_members_as_percent_of_their_mean_size": 9.5}}}]}